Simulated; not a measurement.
{"formula": "YIrB4", "space_group": "I4/mmm", "property": "orbital make-up of the electronic states", "method": {"name": "r²SCAN, with Löwdin's projections of the states", "program": "our DFT code", "known_error": "In our tests on 61 crystals, our DFT code and VASP agreed within 0.05 eV on a centre and 1 point on a share nine times in ten, but another choice of orbitals often changes a share by 10 to 60% of itself, and typically moves a centre by 0.1 eV, or by 0.3 for an early metal's d and 0.7 for a metal's p."}, "notes": ["Our DFT code projects the states on free atoms' orbitals, made orthogonal by Löwdin's method, and our own script averages over energy, so counts and shares are approximate.", "A shell's centre is the mean energy of the middle 80% of its filled states, over all its element's atoms, and its marks are the means around their 10% and 90% points. Its count includes its share of the bonds, so a formally empty shell has one too.", "Energies are from the Fermi level, and states are counted down to −12 eV, or −17 for Y 4d and B 2p. A shell may have gaps between its marks, so its centre is a mean and needn't be a level. Weight in a distant band can pull a mark far out, and the centre too.", "Densities of states are of both spins, and are converged to about 5%, except beside narrow peaks and in dips. Those at the Fermi level are averaged over about 0.1 eV, so beside a steep edge they take in its tail.", "The rest of the states lies in shells that aren't named, such as most elements' outer s, or in no orbital, as between the atoms. Most metals' empty p shells aren't projected on, so their neighbours' counts and shares take in part of that weight.", "The d shell of Y is wide enough to take in part of the neighbours' states, so its weight in the filled states and at the Fermi level can be too high.", "These states are calculated without spin–orbit coupling, which would split Ir 5d."], "structure": {"cell": {"a": 7.88, "c": 8.489}, "sites": [["Y", "4d", 0, 0.5, 0.25], ["Y", "4e", 0, 0, 0.2817], ["Ir", "8i", 0.2408, 0, 0], ["B", "16l", 0.2356, 0.3923, 0], ["B", "16m", 0.236, 0.236, 0.1511]], "relaxed_in": "r²SCAN", "starting_structure": "a guess, made by putting other elements into another crystal's structure, and relaxing or resizing it with learned potentials"}, "values": {"filled_shells": {"Y 4d": {"electrons_per_atom": 1.8, "centre_eV": -3.94, "lower_mark_eV": -9.1, "upper_mark_eV": -0.9}, "Ir 5d": {"electrons_per_atom": 7.7, "centre_eV": -3.58, "lower_mark_eV": -6.5, "upper_mark_eV": -1.4}, "B 2p": {"electrons_per_atom": 2.5, "centre_eV": -4.84, "lower_mark_eV": -10.1, "upper_mark_eV": -1.4}}, "states_at_the_fermi_level_per_eV_per_atom": 0.14, "mean_states_per_eV_per_atom_in_ranges_from_the_fermi_level": {"−1.5 to 0 eV": 0.27, "−0.3 to 0 eV": 0.12, "0 to 0.3 eV": 0.13, "0 to 1.5 eV": 0.16}, "shares_at_the_fermi_level_percent": {"B 2p": 40, "Ir 5d": 27, "Y 4d": 25, "the rest": 9}, "states_at_the_fermi_level_per_eV_per_atom_of_its_element": {"Y 4d": 0.21, "Ir 5d": 0.22, "B 2p": 0.084}}, "ground_state": {"method": "r²SCAN", "program": "our DFT code", "energy_above_hull_meV_per_atom": 0, "magnetic_order": "none"}, "notes_on_the_results": {"notes": ["Within 1.5 eV of the Fermi level the density of states, per eV and atom and averaged over about 0.1 eV, is highest (0.54) at −1.40 eV. Within 1.5 eV of the Fermi level it is lowest (0.11) at −0.15 eV."]}, "run_times": {"this_property": ["Our DFT code, r²SCAN single point with density of states (24 atoms, 7×7×7 k-mesh, 12×12×12 k-mesh for the density of states): 33 s on 16 vCPUs (AMD EPYC)."]}}